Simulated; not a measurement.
{"subject": "Diffusion of the Co interstitial along the coincidence interface of B20 CoSi(001) with Ta-terminated WC-type TaN(0001)", "series": ["Interstitials diffusing along the coincidence interface of B20 CoSi(001) with Ta-terminated WC-type TaN(0001), in which the moving element changes", "Diffusion of the Co interstitial along interfaces of CoSi (B20), in which the liner or cap changes"], "method": "Plane-wave PAW r²SCAN, at a cutoff of 510 eV, with no spin–orbit coupling, zero-point energy, tunnelling or entropy. The periodic cell has 307 sites and one defect, 8.8 Å from its images. Its size is fixed, as are the atoms at its second interface, 11.5 Å away through the CoSi and 11.0 Å on the other side. The perfect crystal's cell has 128 sites, and meshes that are about as dense. The perfect crystal's lowest form was also relaxed in r²SCAN in a cell of 432 sites. That changes its lowest energy by -0.11 eV in r²SCAN, and the segregation energies count from there. PBEsol and RPBE take r²SCAN's change. The perfect crystal's barriers are still the smaller cell's. A learned potential proposed the defect's forms and the hops between them, some of several atoms at once, from 4.5 Å into the CoSi, where heights are negative, to 1.0 Å beyond the interface. An optimiser of ours then relaxed on r²SCAN's forces the forms that might be lowest, and the forms and saddles of the lowest routes, aiming at 0.03 eV/Å, on 3 k-points and with a Gaussian smearing of 0.25 eV. Those runs had no spin. For some lesser hop it found only a path that stays under the route's top, and no saddle. Hops in which atoms pass from site to site in a ring round the cell, or that take an antisite about half its width from the rest of the defect, were left out. Each relaxed hop was traced from end to end, in steps that move no atom by more than about 1 Å, so a short one may have no points but its ends and its top. No frequencies were calculated. Each energy is a single point on 18 k-points, with a search for lower electronic states, extrapolated from a smearing of 0.15 eV. There the program solves a few k-points and interpolates to the rest, and the search's trials take a coarser mesh. The other methods are such single points on r²SCAN's deciding structures, on 18 k-points, scaled to their own volume of CoSi: PBEsol (480 eV, lengths × 1.0007) and RPBE (480 eV, lengths × 1.0174). Lengths, charges and moments are r²SCAN's. A route is a chain of hops that carries the defect on without end, at least partly along the named direction, and its migration barrier is its highest point over that defect's lowest form. Forms with Co on the other element's site, beside an extra atom of that, were sought too, and a barrier counts from one if it's lowest. Hops to them weren't sought systematically, though any that turned up count, and that atom wasn't followed away. The clean interface has the crystal's composition, and a strongly bound defect may mean that a real one doesn't. Each migration barrier counts from the lowest state in its own cell, so where the interface binds the mover it can have a higher one than the crystal and still carry more.", "known_errors": "In random cases without a gap, a second search, twice as hard and on another potential, changed the easiest direction's value by 0.03 eV on average (2% of the mean value), and by over 0.1 eV in 4 of 32, and the other direction's by 0.02 eV on average (1% of the mean value), and by over 0.1 eV in 3 of 32. In tests, mostly of metals' grain boundaries, a new search in a cell of about twice the area changed the easiest direction's value by 0.15 eV on average (8% of the mean value), and by over 0.1 eV in 7 of 12, and the other direction's by 0.13 eV on average (6% of the mean value), and by over 0.1 eV in 3 of 11. One ordered boundary or interface at 0 K isn't a real one, which is more disordered and has many routes. ", "lab_check": "This sort missed its lab check, of activation energies along wires' interfaces. Differences between liners or caps were off by 0.39 eV, or 128% of their measured size. Real liners and caps are often amorphous, and ours are crystals.", "clean_interface": {"method": "r²SCAN", "surface_cells_of_wire_and_partner": [8, 21], "angle_between_their_shortest_lattice_vectors_deg": 0.0, "wire_strain_percent": 0, "partner_principal_strains_percent": [-0.5, -1.5], "wire_thickness_A": 11.5, "partner_thickness_A": 10.9, "wire_atoms_in_a_full_layer": 32, "wire_atoms_added_at_the_interface": 0, "wires_outer_layers": [{"atoms": 32, "spacing_from_the_partners_first_layer_A": 2.45}], "pairs_across_the_interface": {"Co-N": {"shortest_A": 3.55}, "Co-Ta": {"shortest_A": 2.39, "within_3.55_A": {"pairs_per_nm2": 27.3, "mean_A": 2.94}}, "Si-N": {"shortest_A": 3.57}, "Si-Ta": {"shortest_A": 2.43, "within_3.37_A": {"pairs_per_nm2": 27.3, "mean_A": 2.88}}}, "work_of_separation_J_m2": 4.14, "work_of_parting_one_layer_within_the_wire_J_m2": 3.03, "doubts": ["Some of these results are doubtful; see the notes after them."], "found_by": "learned potentials' searches over translations and the number of the wire's formula units, with the lowest forms relaxed in r²SCAN. The orientation and termination were chosen, and the interface was kept sharp.", "notes_on_the_results": {"doubts": ["It has an electronic state 0.25 eV a cell below the one in which it was relaxed."]}}, "doubts": ["Some of these results are doubtful; see the notes after them."], "in_the_perfect_crystal": [{"defect": "the Co interstitial", "searched": {"PET-OMAT": {"starts": 89, "forms": 2, "paths": 175}, "r²SCAN": {"forms": 2, "paths": 5}}, "forms": [{"form": "A", "atoms_between_sites": ["Co"], "Co_atom_farthest_off_a_site": {"neighbours_A": {"Si": [1.99, 1.99, 1.99], "Co": [2.16]}, "next_atom_beyond_those_A": 2.4, "Voronoi_volume_A3": 8.8, "from_the_nearest_Co_site_A": 1.89, "Bader_charge_e": -1.74, "moment_muB": 0.82}, "host_atoms_well_off_their_sites": 1, "over_the_lowest_form_eV": {"r²SCAN": 0.0}}, {"form": "B", "atoms_between_sites": ["Co"], "Co_atom_farthest_off_a_site": {"neighbours_A": {"Si": [1.96, 2.08, 2.08], "Co": [2.15, 2.17]}, "next_atom_beyond_those_A": 2.41, "Voronoi_volume_A3": 9.0, "from_the_nearest_Co_site_A": 1.84, "Bader_charge_e": -1.32, "moment_muB": 0.7}, "host_atoms_well_off_their_sites": 1, "over_the_lowest_form_eV": {"r²SCAN": 0.6}}], "main_hops": [{"hop": 1, "between_forms": ["B", "A"], "atoms_that_move_A": [["Si", 0.67]], "Si_at_the_top": {"neighbours_A": {"Co": [1.96, 2.11, 2.26, 2.26, 2.35, 2.41], "Si": [2.3, 2.36]}, "next_atom_beyond_those_A": 2.84, "Voronoi_volume_A3": 9.6, "Bader_charge_e": 0.88, "moment_muB": -0.01}, "top": "Its higher end, as no barrier was found between the two.", "top_over_its_two_ends_eV": {"r²SCAN": [0.0, 0.6]}, "top_over_the_lowest_form_eV": {"r²SCAN": 0.6}}, {"hop": 2, "between_forms": ["A", "B"], "atoms_that_move_A": [["Co", 2.64]], "Co_at_the_top": {"neighbours_A": {"Si": [1.97, 2.16, 2.3, 2.51], "Co": [2.11, 2.23, 2.49, 2.52]}, "next_atom_beyond_those_A": 2.81, "Voronoi_volume_A3": 9.8, "moment_muB": 0.98}, "top_over_its_two_ends_eV": {"r²SCAN": [1.4, 0.8]}, "top_over_the_lowest_form_eV": {"r²SCAN": 1.4}}], "lowest_route_in_any_direction": {"hops_in_a_repeat": 6, "repeat_A": 6.19, "highest_hop": 2, "migration_barrier_eV": {"r²SCAN": 1.4, "PBEsol": 1.29, "RPBE": 1.22}}}], "at_the_interface": [{"defect": "the Co interstitial", "searched": {"PET-OMAT": {"starts": 396, "forms": 67, "paths": 1036}, "r²SCAN": {"forms": 15, "paths": 6, "further_tops_looked_at": 7}}, "forms": [{"form": "A", "antisites": ["Co on Si"], "atoms_between_sites": ["Co", "Si", "Si"], "Co_atom_farthest_off_a_site": {"height_A": -0.86, "neighbours_A": {"Si": [2.15, 2.29, 2.48], "Co": [2.25, 2.43, 2.57], "Ta": [2.38, 2.51]}, "next_atom_beyond_those_A": 2.78, "Voronoi_volume_A3": 11.5, "from_the_nearest_Co_site_A": 2.1, "Bader_charge_e": -0.76, "moment_muB": 0.8}, "host_atoms_well_off_their_sites": 4, "over_the_lowest_form_eV": {"r²SCAN": 0.0}}, {"form": "B", "atoms_between_sites": ["Co"], "Co_atom_farthest_off_a_site": {"height_A": -0.52, "neighbours_A": {"Si": [2.08, 2.13], "Co": [2.23, 2.52, 2.55], "Ta": [2.31, 2.37]}, "next_atom_beyond_those_A": 2.82, "Voronoi_volume_A3": 10.8, "from_the_nearest_Co_site_A": 1.94, "Bader_charge_e": -1.32, "moment_muB": -0.5}, "host_atoms_well_off_their_sites": 1, "over_the_lowest_form_eV": {"r²SCAN": 0.22}}, {"form": "C", "atoms_between_sites": ["Co"], "Co_atom_farthest_off_a_site": {"height_A": -0.48, "neighbours_A": {"Si": [2.1, 2.11], "Co": [2.21, 2.49, 2.53], "Ta": [2.31, 2.33]}, "next_atom_beyond_those_A": 2.74, "Voronoi_volume_A3": 10.7, "from_the_nearest_Co_site_A": 1.99, "Bader_charge_e": -1.43, "moment_muB": 0.61}, "host_atoms_well_off_their_sites": 1, "over_the_lowest_form_eV": {"r²SCAN": 0.27}}, {"form": "D", "atoms_between_sites": ["Co", "Co", "Si"], "Co_atom_farthest_off_a_site": {"height_A": -2.1, "neighbours_A": {"Si": [2.06, 2.2, 2.31, 2.43], "Co": [2.24, 2.25, 2.59, 2.63, 2.67, 2.75]}, "next_atom_beyond_those_A": 3.02, "Voronoi_volume_A3": 10.4, "from_the_nearest_Co_site_A": 1.59, "Bader_charge_e": -0.69, "moment_muB": 0.96}, "host_atoms_well_off_their_sites": 3, "over_the_lowest_form_eV": {"r²SCAN": 0.46}}, {"form": "E", "atoms_between_sites": ["Co", "Si"], "Co_atom_farthest_off_a_site": {"height_A": -0.55, "neighbours_A": {"Si": [2.02, 2.28, 2.48], "Ta": [2.28, 2.31], "Co": [2.51, 2.53, 2.6]}, "next_atom_beyond_those_A": 2.69, "Voronoi_volume_A3": 11.1, "from_the_nearest_Co_site_A": 2.35, "Bader_charge_e": -1.11, "moment_muB": 0.07}, "host_atoms_well_off_their_sites": 2, "over_the_lowest_form_eV": {"r²SCAN": 0.5}}, {"form": "F", "atoms_between_sites": ["Co", "Si"], "Co_atom_farthest_off_a_site": {"height_A": -0.38, "neighbours_A": {"Si": [2.07, 2.23], "Ta": [2.29, 2.34, 2.38], "Co": [2.47, 2.5, 2.53]}, "next_atom_beyond_those_A": 2.98, "Voronoi_volume_A3": 11.3, "from_the_nearest_Co_site_A": 2.3, "Bader_charge_e": -1.33, "moment_muB": 0.2}, "host_atoms_well_off_their_sites": 2, "over_the_lowest_form_eV": {"r²SCAN": 0.57}}, {"form": "G", "atoms_between_sites": ["Co"], "Co_atom_farthest_off_a_site": {"height_A": -0.43, "neighbours_A": {"Si": [2.08, 2.12], "Co": [2.24, 2.52, 2.52], "Ta": [2.24, 2.3, 2.6]}, "next_atom_beyond_those_A": 3.08, "Voronoi_volume_A3": 10.6, "from_the_nearest_Co_site_A": 2.05, "Bader_charge_e": -1.47, "moment_muB": 0.25}, "host_atoms_well_off_their_sites": 1, "over_the_lowest_form_eV": {"r²SCAN": 0.66}}, {"form": "H", "atoms_between_sites": ["Co", "Si"], "Co_atom_farthest_off_a_site": {"height_A": -0.49, "neighbours_A": {"Si": [2.03, 2.15], "Co": [2.23, 2.53, 2.56], "Ta": [2.28, 2.33]}, "next_atom_beyond_those_A": 2.82, "Voronoi_volume_A3": 10.8, "from_the_nearest_Co_site_A": 1.93, "Bader_charge_e": -1.47, "moment_muB": -0.31}, "host_atoms_well_off_their_sites": 1, "over_the_lowest_form_eV": {"r²SCAN": 0.69}}, {"form": "I", "atoms_between_sites": ["Co", "Co", "Si"], "Co_atom_farthest_off_a_site": {"height_A": -2.19, "neighbours_A": {"Si": [2.05, 2.19, 2.27, 2.45], "Co": [2.2, 2.22, 2.62]}, "next_atom_beyond_those_A": 2.66, "Voronoi_volume_A3": 10.2, "from_the_nearest_Co_site_A": 1.62, "Bader_charge_e": -0.75, "moment_muB": 0.82}, "host_atoms_well_off_their_sites": 1, "over_the_lowest_form_eV": {"r²SCAN": 0.85}}, {"form": "J", "atoms_between_sites": ["Co", "Co"], "Co_atom_farthest_off_a_site": {"height_A": -0.79, "neighbours_A": {"Co": [2.11, 2.35, 2.65], "Si": [2.24, 2.39, 2.4], "Ta": [2.33, 2.64]}, "next_atom_beyond_those_A": 2.8, "Voronoi_volume_A3": 11.1, "from_the_nearest_Co_site_A": 1.16, "Bader_charge_e": -0.64, "moment_muB": 0.44}, "host_atoms_well_off_their_sites": 2, "over_the_lowest_form_eV": {"r²SCAN": 1.16}}, {"form": "K", "atoms_between_sites": ["Co"], "Co_atom_farthest_off_a_site": {"height_A": -0.55, "neighbours_A": {"Co": [2.08, 2.18], "Si": [2.19, 2.34, 2.51], "Ta": [2.22, 2.48, 2.72]}, "next_atom_beyond_those_A": 3.19, "Voronoi_volume_A3": 10.7, "from_the_nearest_Co_site_A": 1.57, "Bader_charge_e": -0.92, "moment_muB": 0.3}, "host_atoms_well_off_their_sites": 1, "over_the_lowest_form_eV": {"r²SCAN": 1.35}}, {"form": "L", "atoms_between_sites": ["Co", "Co"], "Co_atom_farthest_off_a_site": {"height_A": -2.56, "neighbours_A": {"Si": [2.05, 2.06, 2.12], "Co": [2.25, 2.39, 2.4, 2.48, 2.51]}, "next_atom_beyond_those_A": 2.78, "Voronoi_volume_A3": 9.9, "from_the_nearest_Co_site_A": 1.83, "Bader_charge_e": -1.18, "moment_muB": 0.6}, "host_atoms_well_off_their_sites": 2, "over_the_lowest_form_eV": {"r²SCAN": 1.39}}, {"form": "M", "atoms_between_sites": ["Co", "Co"], "Co_atom_farthest_off_a_site": {"height_A": -0.66, "neighbours_A": {"Co": [2.08, 2.14, 2.67], "Si": [2.16, 2.52, 2.68], "Ta": [2.32, 2.51, 2.73]}, "next_atom_beyond_those_A": 3.11, "Voronoi_volume_A3": 11.1, "from_the_nearest_Co_site_A": 1.48, "Bader_charge_e": -0.67, "moment_muB": 0.51}, "host_atoms_well_off_their_sites": 1, "over_the_lowest_form_eV": {"r²SCAN": 1.46}}], "main_hops": [{"hop": 1, "between_forms": ["L", "I"], "atoms_that_move_A": [["Co", 1.79], ["Co", 0.92]], "Co_at_the_top": {"height_A": -2.67, "neighbours_A": {"Si": [2.03, 2.09, 2.17], "Co": [2.12]}, "next_atom_beyond_those_A": 2.42, "Voronoi_volume_A3": 9.9, "Bader_charge_e": -1.04, "moment_muB": 0.97}, "top_over_its_two_ends_eV": {"r²SCAN": [-0.03, 0.51]}, "top_over_the_lowest_form_eV": {"r²SCAN": 1.36}}, {"hop": 2, "between_forms": ["J", "M"], "atoms_that_move_A": [["Co", 0.98], ["Co", 0.92]], "Co_at_the_top": {"height_A": -2.24, "neighbours_A": {"Co": [2.04, 2.42, 2.53], "Si": [2.17, 2.26, 2.31, 2.38, 2.42]}, "next_atom_beyond_those_A": 2.7, "Voronoi_volume_A3": 10.2, "Bader_charge_e": -0.67, "moment_muB": 0.09}, "top_over_its_two_ends_eV": {"r²SCAN": [0.37, 0.07]}, "top_over_the_lowest_form_eV": {"r²SCAN": 1.53}}, {"hop": 3, "between_forms": ["K", "H"], "atoms_that_move_A": [["Co", 2.48]], "Co_at_the_top": {"height_A": -0.52, "neighbours_A": {"Co": [2.02], "Si": [2.18, 2.24], "Ta": [2.22]}, "next_atom_beyond_those_A": 2.47, "Voronoi_volume_A3": 11.1, "Bader_charge_e": -0.96, "moment_muB": 0.61}, "top_over_its_two_ends_eV": {"r²SCAN": [0.66, 1.33]}, "top_over_the_lowest_form_eV": {"r²SCAN": 2.02}}, {"hop": 4, "between_forms": ["K", "D"], "atoms_that_move_A": [["Co", 2.2], ["Co", 1.74], ["Si", 1.0], ["Co", 0.98]], "Co_at_the_top": {"height_A": -1.51, "neighbours_A": {"Si": [2.02, 2.06, 2.11], "Co": [2.15]}, "next_atom_beyond_those_A": 2.57, "Voronoi_volume_A3": 10.7, "Bader_charge_e": -1.34, "moment_muB": 0.72}, "top_over_its_two_ends_eV": {"r²SCAN": [0.72, 1.61]}, "top_over_the_lowest_form_eV": {"r²SCAN": 2.07}}], "lowest_route_along_[100]": {"hops_in_a_repeat": 8, "repeat_A": {"[100]": 4.38, "[010]": 17.53}, "highest_hop": 4, "migration_barrier_eV": {"r²SCAN": 2.07, "PBEsol": 2.11, "RPBE": 1.91}}, "lowest_route_along_[010]": {"hops_in_a_repeat": 8, "repeat_A": {"[100]": 4.38, "[010]": 17.53}, "highest_hop": 4, "migration_barrier_eV": {"r²SCAN": 2.07, "PBEsol": 2.11, "RPBE": 1.91}}}], "result": {"in the perfect crystal": {"migration_barrier_eV": {"r²SCAN": 1.4, "PBEsol": 1.29, "RPBE": 1.22}}, "along [100]": {"migration_barrier_eV": {"r²SCAN": 2.07, "PBEsol": 2.11, "RPBE": 1.91}}, "along [010]": {"migration_barrier_eV": {"r²SCAN": 2.07, "PBEsol": 2.11, "RPBE": 1.91}}, "segregation_energy_eV_negative_if_bound": {"r²SCAN": -3.11, "PBEsol": -3.24, "RPBE": -2.97}, "easiest_top_over_the_lowest_state_in_the_perfect_crystal_eV": {"r²SCAN": -1.04, "PBEsol": -1.13, "RPBE": -1.06}, "easiest_direction_less_the_perfect_crystal_eV": {"r²SCAN": 0.67, "PBEsol": 0.82, "RPBE": 0.69}, "agreement": "The methods agree on the sign. In r²SCAN, PBEsol and RPBE the migration barrier is higher along the interface. They span 0.15 eV, or 18% of the largest.", "with_the_segregation_energy_counted": {"about": "That difference plus the segregation energy is the change in the activation energy of the flux that this defect carries, while it's dilute and in equilibrium with the perfect crystal. A strongly bound one soon fills its sites, and then gains less. Another defect may carry more.", "easiest_direction_less_the_perfect_crystal_eV": {"r²SCAN": -2.44, "PBEsol": -2.42, "RPBE": -2.28}, "agreement": "The methods agree on the sign. In r²SCAN, PBEsol and RPBE that flux has a lower activation energy along the interface. They span 0.16 eV, or 7% of the largest."}, "log10_rates": {"about": "The common logarithm of (kT/h) exp(−E/kT), per second, with that migration barrier as E. The prefactor is assumed, and entropies and correlation are left out, so it may be off by a few powers of ten. It's for a defect that is already there.", "at_100_C": {"easiest direction": {"r²SCAN": -15.1, "PBEsol": -15.6, "RPBE": -12.9, "spread": 2.7}, "perfect crystal": {"r²SCAN": -6.0, "PBEsol": -4.5, "RPBE": -3.6, "spread": 2.4}}, "at_400_C": {"easiest direction": {"r²SCAN": -2.4, "PBEsol": -2.7, "RPBE": -1.2, "spread": 1.5}, "perfect crystal": {"r²SCAN": 2.7, "PBEsol": 3.5, "RPBE": 4.0, "spread": 1.3}}}}, "structures": {"of": "the Co interstitial, at the interface, relaxed in r²SCAN", "cell_A": [[8.7644, 0.0, 0.0], [-4.3822, 17.5288, 0.0], [-0.3116, -1.0505, 22.454]], "interface_at_z_A": 11.23, "symbols": "Si Si Si Si Si Si Si Si Si Si Si Si Si Si Si Si N N N N N N N N N N N N N N N N N N N N N Ta Ta Ta Ta Ta Ta Ta Ta Ta Ta Ta Ta Ta Ta Ta Ta Ta Ta Ta Ta Ta Co Co Co Co Co Co Co Co Co Co Co Co Co Co Co Co Si Si Si Si Si Si Si Si Si Si Si Si Si Si Si Si Si Si Si Si Si Si Si Si Si Si Si Si Si Si Si Si Si Si Si Si Si Si Si Si Si Si Si Si Si Si Si Si Si Si Si Si Si Si Si Si Si Si Si Si Si Si Si Si Ta Ta Ta Ta Ta Ta Ta Ta Ta Ta Ta Ta Ta Ta Ta Ta Ta Ta Ta Ta Ta N N N N N N N N N N N N N N N N N N N N N Ta Ta Ta Ta Ta Ta Ta Ta Ta Ta Ta Ta Ta Ta Ta Ta Ta Ta Ta Ta Ta N N N N N N N N N N N N N N N N N N N N N Ta Ta Ta Ta Ta Ta Ta Ta Ta Ta Ta Ta Ta Ta Ta Ta Ta Ta Ta Ta Ta Co Co Co Co Co Co Co Co Co Co Co Co Co Co Co Co Co Co Co Co Co Co Co Co Co Co Co Co Co Co Co Co Co Co Co Co Co Co Co Co Co Co Co Co Co Co Co Co Co Co Co Co Co Co Co Co Co Co Co Co Co Co Co Co Co", "lowest_form_A": [[3.08, 15.16, 0.82], [7.47, 1.86, 0.63], [-1.34, 6.48, 0.58], [-1.47, 11.01, 0.71], [-1.64, 15.14, 0.92], [2.98, 1.72, 0.66], [3.07, 6.29, 0.58], [3.09, 10.93, 0.67], [-2.71, 17.23, 1.52], [1.69, 4.04, 1.13], [1.69, 8.6, 1.0], [1.69, 13.06, 0.91], [1.68, 17.25, 0.91], [6.05, 4.16, 1.08], [6.05, 8.64, 1.27], [-2.7, 12.96, 1.59], [5.82, 4.98, 19.46], [4.38, 2.5, 19.49], [4.38, 7.47, 19.52], [2.91, 4.95, 19.46], [1.43, 2.47, 19.47], [4.38, 12.47, 19.63], [2.92, 9.93, 19.54], [1.44, 7.44, 19.46], [-0.02, 4.94, 19.44], [7.29, 2.45, 19.5], [2.91, 14.97, 19.62], [1.44, 12.47, 19.55], [0.0, 9.93, 19.48], [-1.47, 7.42, 19.49], [5.83, 0.01, 19.53], [0.01, 15.02, 19.56], [-1.46, 12.44, 19.6], [-2.92, 9.96, 19.54], [2.91, -0.03, 19.53], [-2.93, 14.99, 19.62], [-0.02, -0.04, 19.54], [-1.47, 4.14, 20.83], [5.8, 1.73, 21.04], [5.82, 6.64, 21.05], [4.36, 4.23, 20.96], [2.89, 1.72, 20.86], [-2.91, 11.59, 21.15], [4.38, 9.16, 21.03], [2.89, 6.65, 20.88], [1.44, 4.12, 21.02], [0.02, 1.63, 21.0], [4.41, 14.14, 21.18], [2.89, 11.61, 20.99], [1.44, 9.05, 21.02], [0.01, 6.55, 20.97], [7.26, -0.85, 20.96], [1.41, 14.1, 21.06], [0.01, 11.54, 21.02], [-1.42, 9.07, 20.87], [4.37, -0.81, 21.0], [-1.44, 14.16, 20.99], [1.46, -0.86, 21.13], [4.02, 17.26, 0.72], [-0.5, 4.12, 0.51], [-0.56, 8.76, 0.53], [-0.61, 13.18, 0.73], [-0.59, 17.11, 0.74], [3.88, 3.99, 0.5], [3.95, 8.68, 0.55], [4.06, 13.08, 0.76], [-3.66, 15.15, 1.78], [0.8, 1.95, 1.49], [0.83, 6.43, 1.31], [0.82, 10.89, 1.32], [0.85, 15.15, 1.52], [5.2, 1.92, 1.37], [5.19, 6.44, 1.35], [5.17, 10.84, 1.58], [3.79, 16.44, 2.96], [-0.54, 3.28, 2.73], [-0.5, 7.72, 2.69], [-0.46, 12.12, 2.85], [-0.49, 16.39, 2.94], [3.88, 3.24, 2.73], [3.85, 7.71, 2.7], [3.82, 12.08, 2.91], [-3.56, 14.24, 3.82], [0.82, 1.08, 3.63], [0.84, 5.48, 3.45], [0.84, 9.91, 3.51], [0.84, 14.23, 3.71], [5.24, 1.06, 3.58], [5.24, 5.47, 3.46], [5.22, 9.89, 3.61], [3.01, 15.06, 5.14], [7.4, 1.92, 4.96], [-1.34, 6.32, 4.86], [-1.3, 10.72, 4.95], [-1.35, 15.07, 5.16], [3.03, 1.92, 4.97], [3.03, 6.3, 4.85], [3.02, 10.68, 5.03], [1.63, -0.26, 5.89], [1.65, 4.12, 5.67], [1.65, 8.5, 5.73], [1.66, 12.86, 5.94], [1.66, 17.25, 5.89], [6.06, 4.11, 5.7], [6.04, 8.49, 5.7], [-2.72, 12.87, 5.95], [3.84, 16.47, 7.36], [-0.55, 3.3, 7.13], [-0.51, 7.69, 7.12], [-0.53, 12.02, 7.35], [-0.54, 16.45, 7.29], [3.86, 3.29, 7.04], [3.85, 7.66, 7.05], [3.83, 12.0, 7.35], [-3.59, 14.28, 8.12], [0.77, 1.17, 8.02], [0.8, 5.46, 7.85], [0.75, 9.73, 8.06], [0.85, 14.27, 8.12], [5.23, 1.14, 7.98], [5.25, 5.5, 7.81], [5.35, 9.86, 7.98], [2.97, 15.14, 9.82], [7.36, 2.1, 9.93], [-1.42, 6.23, 9.62], [-1.42, 11.29, 10.35], [-1.39, 15.26, 9.64], [3.0, 2.04, 9.3], [2.98, 6.32, 9.23], [2.94, 10.43, 9.72], [1.7, 0.07, 10.17], [1.92, 4.22, 9.91], [0.04, 8.27, 10.23], [1.62, 12.81, 10.24], [5.97, -0.04, 10.2], [5.98, 4.23, 10.03], [5.88, 8.33, 10.23], [-2.9, 13.12, 10.25], [7.34, 4.05, 12.24], [5.85, 1.59, 12.33], [5.87, 6.63, 12.31], [4.35, 4.14, 12.12], [2.9, 1.59, 12.16], [-2.96, 11.69, 12.46], [4.32, 9.15, 12.26], [2.93, 6.61, 12.19], [1.41, 4.12, 12.3], [-0.02, 1.51, 12.28], [4.35, 14.09, 12.35], [2.93, 11.65, 12.25], [1.48, 9.22, 12.37], [-0.03, 6.63, 12.31], [2.93, 16.58, 12.28], [1.48, 14.18, 12.42], [0.05, 11.78, 12.39], [-1.47, 9.26, 12.24], [-0.01, 16.68, 12.29], [-1.45, 14.18, 12.24], [-2.96, 16.6, 12.45], [5.84, 4.94, 13.69], [4.37, 2.45, 13.68], [4.37, 7.46, 13.72], [2.91, 4.95, 13.69], [1.45, 2.41, 13.71], [4.37, 12.47, 13.86], [2.93, 9.98, 13.78], [1.45, 7.48, 13.73], [-0.02, 4.98, 13.75], [7.31, 2.44, 13.76], [2.93, 14.96, 13.85], [1.47, 12.49, 13.85], [-0.02, 10.02, 13.78], [-1.47, 7.52, 13.73], [5.83, -0.08, 13.78], [-0.01, 14.99, 13.79], [-1.47, 12.5, 13.82], [5.83, 9.98, 13.78], [2.91, -0.05, 13.77], [-2.93, 14.94, 13.82], [-0.01, -0.09, 13.83], [7.29, 4.12, 15.15], [5.83, 1.62, 15.18], [5.83, 6.63, 15.16], [4.37, 4.12, 15.12], [2.91, 1.62, 15.15], [-2.93, 11.65, 15.27], [4.38, 9.14, 15.19], [2.91, 6.63, 15.14], [1.45, 4.12, 15.15], [-0.01, 1.61, 15.19], [4.38, 14.14, 15.27], [2.92, 11.64, 15.24], [1.45, 9.14, 15.21], [-0.01, 6.64, 15.17], [2.91, 16.64, 15.23], [1.46, 14.15, 15.27], [-0.01, 11.65, 15.25], [-1.47, 9.15, 15.19], [-0.01, 16.65, 15.21], [-1.46, 14.15, 15.24], [-2.93, 16.64, 15.26], [5.83, 4.96, 16.59], [4.37, 2.46, 16.6], [4.37, 7.47, 16.61], [2.91, 4.96, 16.58], [1.45, 2.46, 16.61], [4.38, 12.48, 16.72], [2.92, 9.97, 16.66], [1.45, 7.46, 16.61], [-0.01, 4.96, 16.6], [7.29, 2.45, 16.62], [2.92, 14.98, 16.71], [1.46, 12.48, 16.7], [-0.01, 9.97, 16.65], [-1.48, 7.46, 16.61], [5.83, -0.04, 16.66], [-0.01, 14.98, 16.69], [-1.47, 12.48, 16.7], [5.83, 9.97, 16.66], [2.91, -0.05, 16.66], [-2.93, 14.97, 16.71], [-0.01, -0.05, 16.67], [-1.48, 4.13, 18.03], [5.83, 1.63, 18.08], [5.83, 6.63, 18.07], [4.37, 4.14, 18.04], [2.91, 1.63, 18.05], [-2.93, 11.64, 18.17], [4.38, 9.13, 18.1], [2.91, 6.63, 18.04], [1.45, 4.13, 18.05], [-0.02, 1.62, 18.08], [4.38, 14.14, 18.19], [2.92, 11.64, 18.14], [1.46, 9.13, 18.09], [-0.01, 6.62, 18.05], [2.91, 16.65, 18.12], [1.45, 14.15, 18.15], [-0.01, 11.64, 18.12], [-1.47, 9.12, 18.07], [-0.01, 16.66, 18.11], [-1.47, 14.15, 18.15], [-2.93, 16.65, 18.15], [2.93, 14.16, 2.88], [7.33, 1.0, 2.73], [-1.4, 5.43, 2.61], [-1.39, 9.9, 2.73], [-1.39, 14.22, 2.98], [3.02, 1.01, 2.82], [2.99, 5.4, 2.64], [2.95, 9.85, 2.7], [-2.66, 16.38, 3.82], [1.73, 3.22, 3.59], [1.72, 7.64, 3.56], [1.7, 12.01, 3.77], [1.71, 16.36, 3.8], [6.11, 3.22, 3.57], [6.11, 7.64, 3.55], [-2.67, 12.03, 3.77], [8.27, -0.22, 5.03], [-0.49, 4.17, 4.83], [-0.46, 8.56, 4.82], [-0.47, 12.92, 5.07], [3.92, -0.22, 5.03], [3.93, 4.16, 4.83], [3.89, 8.55, 4.86], [3.89, 12.91, 5.07], [-3.62, 15.13, 6.01], [0.77, 1.98, 5.81], [0.79, 6.36, 5.72], [0.79, 10.74, 5.9], [0.79, 15.11, 5.99], [5.19, 1.97, 5.82], [5.19, 6.37, 5.72], [5.14, 10.76, 5.9], [2.96, 14.18, 7.27], [7.35, 1.07, 7.12], [-1.39, 5.44, 7.01], [-1.39, 9.76, 6.93], [-1.43, 14.2, 7.28], [2.96, 1.07, 7.12], [2.97, 5.43, 6.95], [2.93, 9.78, 7.14], [-2.7, 16.46, 8.15], [1.69, 3.28, 7.88], [1.66, 7.59, 7.91], [1.68, 11.92, 8.17], [1.73, 16.42, 8.17], [6.13, 3.23, 7.97], [6.18, 7.56, 8.0], [-2.64, 12.01, 8.21], [8.22, -0.05, 9.52], [-0.54, 4.18, 9.3], [-1.35, 9.5, 9.23], [-0.52, 13.13, 9.51], [3.88, -0.09, 9.34], [3.94, 4.22, 9.06], [3.8, 12.98, 9.47], [-3.58, 15.33, 10.33], [0.9, 2.24, 10.14], [0.83, 6.17, 10.07], [0.74, 10.53, 10.29], [0.74, 15.23, 10.32], [5.02, 2.15, 10.12], [5.03, 6.31, 10.05], [5.17, 10.61, 10.25], [2.19, 8.15, 10.36], [4.01, 8.53, 9.09]], "top_of_the_easiest_route_A": [[3.08, 15.16, 0.82], [7.47, 1.86, 0.63], [-1.34, 6.48, 0.58], [-1.47, 11.01, 0.71], [-1.64, 15.14, 0.92], [2.98, 1.72, 0.66], [3.07, 6.29, 0.58], [3.09, 10.93, 0.67], [-2.71, 17.23, 1.52], [1.69, 4.04, 1.13], [1.69, 8.6, 1.0], [1.69, 13.06, 0.91], [1.68, 17.25, 0.91], [6.05, 4.16, 1.08], [6.05, 8.64, 1.27], [-2.7, 12.96, 1.59], [5.82, 4.98, 19.46], [4.38, 2.5, 19.49], [4.38, 7.47, 19.52], [2.91, 4.95, 19.46], [1.43, 2.47, 19.47], [4.38, 12.47, 19.63], [2.92, 9.93, 19.54], [1.44, 7.44, 19.46], [-0.02, 4.94, 19.44], [7.29, 2.45, 19.5], [2.91, 14.97, 19.62], [1.44, 12.47, 19.55], [0.0, 9.93, 19.48], [-1.47, 7.42, 19.49], [5.83, 0.01, 19.53], [0.01, 15.02, 19.56], [-1.46, 12.44, 19.6], [-2.92, 9.96, 19.54], [2.91, -0.03, 19.53], [-2.93, 14.99, 19.62], [-0.02, -0.04, 19.54], [-1.47, 4.14, 20.83], [5.8, 1.73, 21.04], [5.82, 6.64, 21.05], [4.36, 4.23, 20.96], [2.89, 1.72, 20.86], [-2.91, 11.59, 21.15], [4.38, 9.16, 21.03], [2.89, 6.65, 20.88], [1.44, 4.12, 21.02], [0.02, 1.63, 21.0], [4.41, 14.14, 21.18], [2.89, 11.61, 20.99], [1.44, 9.05, 21.02], [0.01, 6.55, 20.97], [7.26, -0.85, 20.96], [1.41, 14.1, 21.06], [0.01, 11.54, 21.02], [-1.42, 9.07, 20.87], [4.37, -0.81, 21.0], [-1.44, 14.16, 20.99], [1.46, -0.86, 21.13], [4.02, 17.26, 0.72], [-0.5, 4.12, 0.51], [-0.56, 8.76, 0.53], [-0.61, 13.18, 0.73], [-0.59, 17.11, 0.74], [3.88, 3.99, 0.5], [3.95, 8.68, 0.55], [4.06, 13.08, 0.76], [-3.66, 15.15, 1.78], [0.8, 1.95, 1.49], [0.83, 6.43, 1.31], [0.82, 10.89, 1.32], [0.85, 15.15, 1.52], [5.2, 1.92, 1.37], [5.19, 6.44, 1.35], [5.17, 10.84, 1.58], [3.79, 16.44, 2.95], [-0.54, 3.28, 2.72], [-0.5, 7.73, 2.71], [-0.48, 12.11, 2.87], [-0.5, 16.39, 2.94], [3.88, 3.24, 2.72], [3.84, 7.71, 2.71], [3.81, 12.08, 2.91], [-3.57, 14.24, 3.81], [0.82, 1.08, 3.62], [0.84, 5.49, 3.45], [0.82, 9.9, 3.53], [0.83, 14.23, 3.7], [5.23, 1.06, 3.57], [5.23, 5.48, 3.47], [5.21, 9.88, 3.61], [3.0, 15.07, 5.11], [7.4, 1.93, 4.94], [-1.36, 6.32, 4.87], [-1.35, 10.7, 5.04], [-1.36, 15.08, 5.14], [3.02, 1.92, 4.96], [3.02, 6.31, 4.85], [2.98, 10.68, 5.02], [1.63, -0.24, 5.88], [1.64, 4.13, 5.66], [1.63, 8.5, 5.74], [1.63, 12.87, 5.93], [1.65, 17.26, 5.87], [6.05, 4.12, 5.69], [6.04, 8.51, 5.75], [-2.74, 12.88, 5.95], [3.82, 16.49, 7.33], [-0.55, 3.29, 7.12], [-0.55, 7.69, 7.15], [-0.57, 12.05, 7.36], [-0.55, 16.47, 7.28], [3.86, 3.29, 7.02], [3.83, 7.65, 7.08], [3.82, 12.07, 7.33], [-3.58, 14.35, 8.09], [0.76, 1.18, 8.01], [0.82, 5.44, 7.83], [0.75, 9.83, 8.06], [0.84, 14.3, 8.12], [5.23, 1.15, 7.98], [5.24, 5.48, 7.82], [5.1, 9.82, 7.83], [2.96, 15.23, 9.84], [7.37, 2.1, 9.96], [-1.26, 6.2, 9.31], [-1.27, 11.16, 10.2], [-1.38, 15.29, 9.63], [3.01, 2.03, 9.3], [3.02, 6.28, 9.22], [2.94, 10.51, 9.59], [1.7, 0.08, 10.18], [1.95, 4.22, 9.93], [1.78, 8.29, 10.1], [1.64, 12.84, 10.24], [5.97, -0.04, 10.2], [6.02, 4.23, 10.02], [6.26, 7.88, 10.37], [-2.8, 13.21, 10.22], [7.34, 4.03, 12.25], [5.85, 1.58, 12.34], [5.82, 6.57, 12.41], [4.33, 4.13, 12.12], [2.9, 1.59, 12.16], [-2.87, 11.67, 12.45], [4.38, 9.12, 12.17], [2.89, 6.63, 12.13], [1.4, 4.14, 12.31], [-0.01, 1.51, 12.29], [4.37, 14.07, 12.32], [2.91, 11.61, 12.28], [1.48, 9.22, 12.39], [-0.06, 6.67, 12.24], [2.95, 16.57, 12.28], [1.5, 14.18, 12.43], [0.05, 11.76, 12.37], [-1.42, 9.21, 12.26], [-0.0, 16.69, 12.3], [-1.42, 14.19, 12.26], [-2.95, 16.59, 12.45], [5.83, 4.9, 13.72], [4.36, 2.44, 13.68], [4.37, 7.47, 13.72], [2.9, 4.96, 13.67], [1.45, 2.42, 13.71], [4.4, 12.46, 13.83], [2.95, 9.98, 13.78], [1.44, 7.46, 13.71], [-0.04, 4.99, 13.73], [7.31, 2.43, 13.77], [2.95, 14.96, 13.84], [1.48, 12.48, 13.85], [-0.0, 10.02, 13.79], [-1.48, 7.5, 13.75], [5.84, -0.08, 13.78], [0.0, 15.0, 13.8], [-1.43, 12.51, 13.84], [5.85, 9.96, 13.76], [2.91, -0.05, 13.78], [-2.92, 14.93, 13.82], [-0.0, -0.1, 13.83], [7.29, 4.12, 15.16], [5.83, 1.61, 15.19], [5.83, 6.63, 15.18], [4.36, 4.12, 15.12], [2.91, 1.62, 15.15], [-2.91, 11.64, 15.26], [4.38, 9.13, 15.18], [2.91, 6.63, 15.13], [1.45, 4.12, 15.14], [-0.01, 1.61, 15.19], [4.39, 14.13, 15.26], [2.93, 11.64, 15.24], [1.46, 9.14, 15.21], [-0.01, 6.64, 15.16], [2.92, 16.64, 15.23], [1.47, 14.14, 15.27], [0.01, 11.65, 15.25], [-1.46, 9.14, 15.19], [-0.0, 16.65, 15.22], [-1.45, 14.15, 15.25], [-2.92, 16.63, 15.26], [5.82, 4.96, 16.6], [4.37, 2.46, 16.6], [4.37, 7.47, 16.61], [2.91, 4.96, 16.58], [1.45, 2.46, 16.61], [4.39, 12.47, 16.71], [2.93, 9.97, 16.66], [1.45, 7.46, 16.6], [-0.01, 4.96, 16.59], [7.29, 2.45, 16.62], [2.93, 14.97, 16.71], [1.47, 12.47, 16.7], [0.0, 9.97, 16.65], [-1.47, 7.46, 16.62], [5.84, -0.05, 16.66], [-0.0, 14.98, 16.69], [-1.46, 12.48, 16.7], [5.84, 9.97, 16.66], [2.92, -0.05, 16.66], [-2.92, 14.97, 16.71], [-0.01, -0.06, 16.68], [-1.48, 4.12, 18.03], [5.83, 1.63, 18.08], [5.83, 6.63, 18.07], [4.37, 4.14, 18.04], [2.91, 1.63, 18.05], [-2.92, 11.64, 18.16], [4.38, 9.13, 18.1], [2.91, 6.63, 18.03], [1.45, 4.13, 18.05], [-0.01, 1.62, 18.08], [4.38, 14.14, 18.19], [2.92, 11.63, 18.13], [1.46, 9.13, 18.09], [-0.01, 6.62, 18.05], [2.91, 16.65, 18.12], [1.46, 14.15, 18.15], [-0.0, 11.63, 18.12], [-1.47, 9.12, 18.07], [-0.01, 16.66, 18.11], [-1.46, 14.14, 18.15], [-2.93, 16.65, 18.15], [2.92, 14.16, 2.88], [7.33, 1.0, 2.72], [-1.41, 5.44, 2.61], [-1.4, 9.9, 2.74], [-1.4, 14.21, 2.98], [3.01, 1.02, 2.81], [2.98, 5.4, 2.64], [2.93, 9.85, 2.7], [-2.67, 16.38, 3.81], [1.73, 3.23, 3.58], [1.71, 7.66, 3.57], [1.68, 12.01, 3.77], [1.7, 16.36, 3.78], [6.1, 3.22, 3.56], [6.1, 7.65, 3.57], [-2.66, 12.02, 3.78], [8.27, -0.21, 5.02], [-0.49, 4.18, 4.83], [-0.5, 8.57, 4.88], [-0.5, 12.92, 5.08], [3.91, -0.21, 5.02], [3.92, 4.17, 4.82], [3.88, 8.55, 4.88], [3.87, 12.92, 5.07], [-3.62, 15.15, 5.98], [0.77, 1.98, 5.8], [0.76, 6.36, 5.73], [0.75, 10.74, 5.93], [0.77, 15.13, 5.98], [5.19, 1.97, 5.8], [5.17, 6.37, 5.72], [5.13, 10.76, 5.85], [2.92, 14.23, 7.22], [7.35, 1.08, 7.1], [-1.39, 5.44, 7.01], [-1.45, 9.81, 7.16], [-1.44, 14.22, 7.27], [2.95, 1.08, 7.11], [2.97, 5.43, 6.95], [2.91, 9.8, 7.15], [-2.7, 16.5, 8.13], [1.7, 3.27, 7.88], [1.67, 7.58, 7.92], [1.68, 11.99, 8.16], [1.71, 16.44, 8.16], [6.13, 3.22, 7.96], [6.08, 7.58, 8.0], [-2.71, 12.02, 8.23], [8.22, -0.03, 9.5], [-0.51, 4.14, 9.29], [-0.43, 8.4, 9.41], [-0.51, 13.13, 9.49], [3.88, -0.08, 9.34], [3.96, 4.18, 9.05], [3.9, 8.45, 9.25], [3.8, 13.19, 9.38], [-3.56, 15.38, 10.32], [0.9, 2.25, 10.15], [0.91, 6.18, 10.06], [0.86, 10.51, 10.31], [0.73, 15.25, 10.34], [5.03, 2.15, 10.13], [5.0, 6.2, 10.1], [6.05, 9.78, 9.72], [4.78, 11.35, 10.46]]}, "notes_on_the_results": {"doubts": ["For the Co interstitial, at the interface: its lowest form has an atom on another element's site, and might come apart.", "For the Co interstitial, at the interface: in r²SCAN, the cell without the defect is magnetic, which may be an artefact.", "For the Co interstitial, at the interface: the final single point at its lowest form is magnetic, which lowers it by 0.46 eV in r²SCAN, and it wasn't relaxed in that state.", "For the Co interstitial, at the interface: the final single point at its highest point along [100] is magnetic, which lowers it by 0.48 eV in r²SCAN, and it wasn't relaxed in that state.", "For the Co interstitial, at the interface: the final single point at its highest point along [010] is magnetic, which lowers it by 0.48 eV in r²SCAN, and it wasn't relaxed in that state.", "For the Co interstitial, in the perfect crystal: the final single point at its lowest form is magnetic, which lowers it by 0.38 eV in r²SCAN, 0.07 eV in PBEsol and 0.11 eV in RPBE, and it wasn't relaxed in that state.", "For the Co interstitial, in the perfect crystal: the final single point at its highest point in any direction is magnetic, which lowers it by 0.29 eV in r²SCAN and 0.08 eV in RPBE, and it wasn't relaxed in that state.", "r²SCAN gives CoSi moments here that are probably that functional's error, and which have moved its values at such interfaces by up to about 30%. So the other methods are the better guide.", "In the perfect crystal's larger cell, r²SCAN's final single point has forces of up to 0.58 eV/Å, so that form may lie somewhat lower."]}, "run_times": ["search for forms and paths on the learned potential PET-OMAT (308 atoms): 14,924 s on 16 vCPUs (AMD EPYC).", "r²SCAN relaxations of forms, paths and saddles in the DFT code, 16 runs (308 atoms): 361 to 8,468 s each on 16 vCPUs (AMD EPYC, Intel Xeon, Intel Xeon Platinum 8488C).", "r²SCAN relaxations of forms, paths and saddles in the DFT code, in which at least one calculation stopped for want of memory, 9 runs: 1,059 to 8,434 s each on 16 vCPUs (AMD EPYC, Intel Xeon, Intel Xeon 6975P-C, Intel Xeon Platinum 8488C).", "r²SCAN relaxations of forms, paths and saddles in the DFT code, 9 runs (308 atoms): 963 to 8,616 s each on 32 vCPUs (AMD EPYC, AMD EPYC 9755, Intel Xeon).", "search for forms and paths on the learned potential PET-OMAT, 12 runs (129 to 308 atoms): 3 to 3,587 s each on 8 vCPUs (AMD EPYC).", "r²SCAN single point, with a search for lower electronic states, in the DFT code, in which at least one calculation stopped for want of memory, 13 runs (308 atoms): 8,448 to 22,798 s each on 32 vCPUs (AMD EPYC, Intel Xeon).", "r²SCAN single point, with a search for lower electronic states, in the DFT code, 23 runs (129 to 433 atoms): 50 to 1,211 s each on one H100.", "PBEsol stresses of the perfect crystal, for its lattice, in the DFT code (8 atoms): 11 s on 16 vCPUs (AMD EPYC).", "PBEsol single point, with a search for lower electronic states, in the DFT code, 3 runs (308 atoms): 63 to 102 s each on one H100.", "RPBE stresses of the perfect crystal, for its lattice, in the DFT code (8 atoms): 11 s on 16 vCPUs (AMD EPYC).", "RPBE single point, with a search for lower electronic states, in the DFT code, 3 runs (308 atoms): 95 to 116 s each on one H100.", "r²SCAN single point, with a search for lower electronic states, in the DFT code, 2 runs (128 to 307 atoms): 32 to 863 s each on one H200.", "PBEsol single point, with a search for lower electronic states, in the DFT code, 4 runs (128 to 307 atoms): 23 to 51 s each on one H200.", "RPBE single point, with a search for lower electronic states, in the DFT code, 4 runs (128 to 307 atoms): 22 to 73 s each on one H200.", "r²SCAN relaxations of forms, paths and saddles in the DFT code, 7 runs (129 atoms): 133 to 807 s each on 8 vCPUs (AMD EPYC, Intel Xeon).", "r²SCAN relaxation (129 atoms): 165 s on 8 vCPUs (AMD EPYC).", "r²SCAN relaxation (433 atoms): 21 s on one H100."]}